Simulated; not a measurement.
{"film": "amorphous In₂O₃", "defect": "an oxygen vacancy", "series": "Oxygen vacancies in amorphous In₂O₃, from site to site", "method": "Plane-wave PAW DFT in our DFT code, at the one k-point (¼, ¼, ¼) and at the film's own fixed lattice. r²SCAN found the structures, with the middle of a smooth cutoff at 330 eV in the searches and then at 540 eV. HSE06, DD-PBE0 and HISS are single points at those structures, at 510 eV. DD-PBE0 has 1/ε∞ = 0.243 of exact exchange, by the film's calculated ε∞, and HISS is a double range-separated hybrid. An even number of electrons was relaxed without spin, and then tested for a lower magnetic state in r²SCAN, but in the hybrids only at saddles with a narrow gap. \"HSE06, relaxed\" is no single point, but has each structure converged again in HSE06. At each charge DFT relaxed starting structures about the site, and for a full shell that stayed there a learned potential proposed more. The lowest form at the site was taken, which needn't be the lowest in the cell. Where hops were searched, it then settled, step by step, into any lower minimum that it reaches with its electrons kept, either over less than 0.2 eV or, if that minimum is no hop away, by a way no higher than its lowest hop. Values are for the settled form unless they say otherwise. A vacancy lies at that O site of the perfect film which is left over when all O are matched to those by the least movement, so it can move while trapped electrons stay on some of the same metals. An ionised one often settles at another site, and its main level then includes that move. Annealing, which wasn't done, would let an ionised one find lower sites and the glass close up further about it, and so raise its levels. A hop moves an O or H by over 1.5 Å to another site, or changes what an H is bonded to. It keeps any trapped electrons at every minimum and saddle on its way, and in r²SCAN has a barrier back of at least 0.15 eV. Its barrier is r²SCAN's highest saddle over the start, with no zero-point energy or correction for images. Where it has several, those within 0.1 eV of that one were tested too, and some lower ones, as where its prefactor is large. Its rate adds the waiting time over any of them that lengthens the wait by a quarter or more in some method. An untested one may still be the slowest. A rate is along that one way, and counts no time in any minimum but the start. A hop's end may fall further. A single hop may be undone, so these aren't the activation energies of diffusion. Climbing-image nudged elastic bands (NEBs) ran towards the likeliest neighbouring minima. A saddle was sought at each hump, and any that converged was relaxed down both sides, until saddles, or NEBs with no hump, joined the two ends, or a few rounds had run. The lowest hops found are given, with each sort of end in turn. Rates are from harmonic transition-state theory with quantum modes and no thermal expansion, times Skodje and Truhlar's tunnelling factor for a parabolic barrier. A prefactor is one saddle's rate divided by exp(−barrier/kT), so it includes the zero-point energy, which the barrier leaves out. Every method's rate has r²SCAN's prefactor, in which any other mode within 15 cm⁻¹ of zero counts as 15. The modes are the whole cell's, at the lower cutoff. Structures and charges are r²SCAN's. In, Ga and Zn count as bonded to O within 2.65, 2.35 and 2.5 Å, and to H within 2.45, 2.2 and 2.25. A bond to O is broken or made if it passes that by 0.15 Å on both sides. Coordinates are in Å from the O, the vacant site, the H or the middle of two H.", "film's_making": "The film is modelled by 7 cubic, periodic and stoichiometric cells of 180 atoms, with no surface and no hydrogen of their own. A learned potential cooled each from a melt, at 30 K/ps from 1,900 to 700 K, at no pressure. Most compositions were cooled more slowly, but those like this one then tend to crystallise. 5 more of this film's cells were dropped for beginning to crystallise. r²SCAN relaxed the cells to zero pressure, though a cube keeps a shear stress of about 1 GPa, and aged them: it put a vacancy (neutral, and +2) or a proton at each O, or a hydride beside each metal atom, relaxed, undid that and relaxed again, and kept any form that was over 0.04 eV lower with no O–O or metal–metal bond. A wider search can still find lower ones. A sputtered or ALD film isn't made so, and its structure may differ.", "known_errors": "At 34 sites r²SCAN's search was repeated with twice the effort and another seed. Of their 50 lowest barriers, 37 stayed within 0.05 eV. The rest moved by a median of 24%, and three several-fold, mostly as the defect began in another form. At the full cutoff and with opposite finite differences, 12 hops' r²SCAN prefactors moved by 0.08 of a decade (root mean square; 20%), but the harmonic approximation itself wasn't tested. Converged again in cells eight times as large, in r²SCAN at the lower cutoff, 61 barriers moved by 0.10 eV (root mean square; 12% of their mean), and most where the defect rearranges the film widely. Nine more had saddles whose filled level lay over r²SCAN's conduction edge or within 0.3 eV of it, and at least four of those ionised. Even with their electrons kept at the defect, the nine fell by 25% on average (17% in HSE06 at those structures), and two by over 75%. At the same structures, 31 r²SCAN barriers differed in VASP by 0.05 eV (root mean square; 6%). Against the RPA at the same structures, 36 barriers of defects with H were on average 12% lower in r²SCAN, and 7 to 8% in HSE06 and DD-PBE0, while HISS's scattered by 12%. For 24 of bare vacancies, the root mean square difference was 5% in HSE06 and DD-PBE0, 10% in r²SCAN and 14% in HISS. ", "lab_check": "We found no measured barrier or rate that is known to be this defect's, so these values are unchecked. Models of films' anneals and transistors' drift that were built on like calculations have missed their tests against measurements.", "cell": {"atoms": "In72 O108", "side_Å": 13.43, "film's_density_g/cm³": 6.77}, "site": "cell 5, site 125 (In4), an O that was chosen at random, apart from its cell's others", "charges": [{"charge": "+2", "start": {"vacant_O_site_in_the_perfect_film,_which_isn't_the_chosen_one": {"its_metals_(and_how_many_O_each_has)": "In at 2.05 Å (5 O), In at 2.06 Å (6 O), In at 2.08 Å (6 O)", "Bader_charge_e": -1.27, "electron's_potential_energy_over_the_mean_at_O_eV": 0.38}}, "search": "19 relaxations at neighbouring places, 32 NEBs and 36 saddles", "hops": [{"hop": "the vacancy moves", "saddles_on_the_way": 2, "film's_change": {"furthest_move": "O by 2.03 Å", "move_over_0.5_Å": "6 O and 2 In", "bonds_broken": "6 In–O", "bonds_made": "9 In–O"}, "saddle": {"its_unstable_mode_moves_most": "O", "moving_O's_metals": "In at 2.07 Å (5 O), In at 2.19 Å (5 O), In at 2.29 Å (5 O)", "atoms_within_3.5_Å_of_the_moving_O_xyz": "O 0.00 0.00 0.00; In 0.83 1.84 -0.47; In -0.29 -2.17 0.11; In 0.75 -0.22 2.15; O 0.99 1.84 1.72; In -2.39 1.46 0.04; O -0.77 -1.72 2.14; O -0.11 -2.12 -2.09; O -2.31 -2.02 -0.25; O -0.96 2.92 -0.80; In -2.05 -1.20 -2.24", "imaginary_wavenumber_cm⁻¹": 84}, "end": {"metals_about_the_emptied_site": "In4"}, "end_over_the_start_eV": {"r²SCAN": 0.25, "HSE06": 0.35, "DD-PBE0": 0.34, "HISS": 0.5, "HSE06, relaxed": 0.35}, "barrier_eV": {"r²SCAN": 0.67, "HSE06": 0.78, "DD-PBE0": 0.77, "HISS": 0.94, "HSE06, relaxed": 0.78}, "barrier's_range_across_methods": {"eV": 0.27, "percent_of_their_mean": 34}, "zero-point_change_eV": -0.03, "rates": {"100 °C": {"prefactor_THz": 4.9, "log10_of_the_rate_per_second": {"r²SCAN": 3.7, "HSE06": 2.2, "DD-PBE0": 2.3, "HISS": 0.0, "HSE06, relaxed": 2.1}, "range_in_decades": 3.7}, "250 °C": {"prefactor_THz": 4.5, "log10_of_the_rate_per_second": {"r²SCAN": 6.2, "HSE06": 5.1, "DD-PBE0": 5.2, "HISS": 3.6, "HSE06, relaxed": 5.1}, "range_in_decades": 2.6}, "400 °C": {"prefactor_THz": 4.3, "log10_of_the_rate_per_second": {"r²SCAN": 7.6, "HSE06": 6.8, "DD-PBE0": 6.9, "HISS": 5.6, "HSE06, relaxed": 6.8}, "range_in_decades": 2.0}}}, {"hop": "the vacancy moves", "saddles_on_the_way": 2, "film's_change": {"furthest_move": "O by 2.70 Å", "move_over_0.5_Å": "8 O and 1 In", "bonds_broken": "8 In–O", "bonds_made": "10 In–O"}, "saddle": {"its_unstable_mode_moves_most": "O", "moving_O's_metals": "In at 2.03 Å (5 O), In at 2.06 Å (5 O), In at 2.31 Å (6 O)", "atoms_within_3.5_Å_of_the_moving_O_xyz": "O 0.00 0.00 0.00; In -0.62 -0.93 1.69; In -0.96 1.05 -1.50; In 1.42 1.52 1.01; O 2.64 0.24 0.02; O 0.50 2.54 -0.76; O -2.43 -0.45 -1.45; O 0.89 0.45 2.83; In 2.48 -1.20 -1.36; In -1.91 -2.55 -0.68; O 0.58 -2.55 1.97; O -2.37 -2.08 1.30", "imaginary_wavenumber_cm⁻¹": 56}, "end": {"metals_about_the_emptied_site": "In4"}, "end_over_the_start_eV": {"r²SCAN": 0.18, "HSE06": 0.25, "DD-PBE0": 0.25, "HISS": 0.37, "HSE06, relaxed": 0.23}, "barrier_eV": {"r²SCAN": 0.9, "HSE06": 0.93, "DD-PBE0": 0.93, "HISS": 1.03, "HSE06, relaxed": 0.93}, "barrier's_range_across_methods": {"eV": 0.13, "percent_of_their_mean": 14}, "zero-point_change_eV": -0.01, "rates": {"100 °C": {"prefactor_THz": 11.0, "log10_of_the_rate_per_second": {"r²SCAN": 0.9, "HSE06": 0.5, "DD-PBE0": 0.5, "HISS": -0.9, "HSE06, relaxed": 0.5}, "range_in_decades": 1.8}, "250 °C": {"prefactor_THz": 11.0, "log10_of_the_rate_per_second": {"r²SCAN": 4.4, "HSE06": 4.1, "DD-PBE0": 4.1, "HISS": 3.1, "HSE06, relaxed": 4.1}, "range_in_decades": 1.3}, "400 °C": {"prefactor_THz": 11.0, "log10_of_the_rate_per_second": {"r²SCAN": 6.3, "HSE06": 6.1, "DD-PBE0": 6.1, "HISS": 5.3, "HSE06, relaxed": 6.1}, "range_in_decades": 1.0}}}, {"hop": "the vacancy moves", "saddles_on_the_way": 1, "film's_change": {"furthest_move": "O by 2.30 Å", "move_over_0.5_Å": "4 O", "bonds_broken": "3 In–O", "bonds_made": "3 In–O"}, "saddle": {"its_unstable_mode_moves_most": "O", "moving_O's_metals": "In at 1.98 Å (5 O), In at 1.99 Å (5 O)", "atoms_within_3.5_Å_of_the_moving_O_xyz": "O 0.00 0.00 0.00; In 1.08 0.41 1.60; In -1.30 -1.10 -1.03; O -0.52 -0.51 -2.90; O 0.10 2.22 2.00; O 0.25 -1.24 2.84; O -0.30 2.39 -1.99; O -0.77 -3.04 -0.14; In -1.97 1.91 1.56; O 2.95 0.86 0.76; O -3.21 -0.70 -0.27; In 3.18 -0.52 -0.75; In 0.77 1.11 -3.21", "imaginary_wavenumber_cm⁻¹": 176}, "end": {"metals_about_the_emptied_site": "In3"}, "end_over_the_start_eV": {"r²SCAN": 0.13, "HSE06": 0.02, "DD-PBE0": 0.02, "HISS": -0.13, "HSE06, relaxed": 0.03}, "barrier_eV": {"r²SCAN": 1.04, "HSE06": 0.96, "DD-PBE0": 0.96, "HISS": 0.87, "HSE06, relaxed": 0.97}, "barrier's_range_across_methods": {"eV": 0.16, "percent_of_their_mean": 17}, "zero-point_change_eV": 0.03, "rates": {"100 °C": {"prefactor_THz": 1.1, "log10_of_the_rate_per_second": {"r²SCAN": -1.9, "HSE06": -0.9, "DD-PBE0": -1.0, "HISS": 0.3, "HSE06, relaxed": -1.0}, "range_in_decades": 2.2}, "250 °C": {"prefactor_THz": 1.3, "log10_of_the_rate_per_second": {"r²SCAN": 2.1, "HSE06": 2.9, "DD-PBE0": 2.8, "HISS": 3.7, "HSE06, relaxed": 2.8}, "range_in_decades": 1.6}, "400 °C": {"prefactor_THz": 1.4, "log10_of_the_rate_per_second": {"r²SCAN": 4.4, "HSE06": 5.0, "DD-PBE0": 4.9, "HISS": 5.6, "HSE06, relaxed": 4.9}, "range_in_decades": 1.2}}}]}, {"charge": "0", "start": {"vacant_O_site_in_the_perfect_film": {"its_metals_(and_how_many_O_each_has)": "In at 2.15 Å (5 O), In at 2.22 Å (6 O), In at 2.25 Å (6 O), In at 2.34 Å (6 O)", "Bader_charge_e": -1.29, "electron's_potential_energy_over_the_mean_at_O_eV": 0.17}, "trapped_electrons": {"of_the_highest_filled_level": "In with 4 O has 18% (and gains 0.55 e), In with 5 O has 12% (and gains 0.35 e)", "closest_of_those_metals": "In–In at 3.14 Å, against 3.65 in the perfect film"}}, "search": "13 relaxations at neighbouring places, 8 NEBs and 5 saddles", "ionising": "It can give electrons to the conduction band. In r²SCAN the lowest such way found has its top 0.00 eV over the start. That is only an upper bound, and has no rate, since the band lies well over its true edge at this k-point.", "hops": "None with a converged saddle and its electrons trapped all the way was found within about 3.5 eV, which doesn't show that there is none."}], "note_on_the_runs": "A run of rough relaxations has up to four, with the time of all and the steps of the longest.", "run_times": ["rough r²SCAN relaxations of a search, in our DFT code, 7 runs (179 atoms): 57 to 466 s each on 8 vCPUs (AMD EPYC, Intel Xeon).", "rough r²SCAN bands, with their saddles and descents, in our DFT code, 40 runs (179 atoms): 138 to 2,658 s each on 8 vCPUs (AMD EPYC, Intel Xeon).", "rough r²SCAN relaxations of a search, in our DFT code, 3 runs (179 atoms): 471 to 1,492 s each on 4 vCPUs (AMD EPYC, Intel Xeon).", "r²SCAN saddle search and single point, in our DFT code, 3 runs (179 atoms): 354 to 781 s each on 8 vCPUs (AMD EPYC, Intel Xeon).", "single points in HSE06, DD-PBE0, HISS, with the search for lower states, in our DFT code, 3 runs (179 atoms): 41 to 58 s each on one H200.", "HSE06 saddle search and single point, in our DFT code (179 atoms): 28 s on one H200.", "r²SCAN relaxation and single point, in our DFT code, 4 runs (179 atoms): 305 to 453 s each on 8 vCPUs (AMD EPYC, Intel Xeon).", "HSE06 relaxation and single point, in our DFT code, 2 runs (179 atoms): 21 to 27 s each on one H200.", "the whole cell's rough r²SCAN force constants, by finite differences, in our DFT code, 3 runs (179 atoms): 219 to 242 s each on one H100.", "the whole cell's rough r²SCAN force constants, by finite differences, in our DFT code (179 atoms): 225 s on one H200.", "single points in HSE06, DD-PBE0, HISS, with the search for lower states, in our DFT code, 3 runs (179 atoms): 38 to 47 s each on one H100.", "HSE06 saddle search and single point, in our DFT code, 2 runs (179 atoms): 30 to 34 s each on one H100.", "HSE06 relaxation and single point, in our DFT code (179 atoms): 26 s on one H100."]}